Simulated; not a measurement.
{"formula": "La5Pd2O12", "space_group": "C2/m", "property": "phonon spectrum", "method": {"name": "harmonic phonons by finite displacements in r²SCAN", "program": "The DFT code for the forces and phonopy 4.13 for the interpolation, with our own scripts for the force constants and sums", "known_error": "In our tests on crystals that r²SCAN makes magnetic metals, the highest optical frequency at Γ, without any longitudinal shift, was typically 4% from the measured one and at worst 19% (12 crystals), but it gave a stable ferromagnet (hcp Co) a large imaginary mode in two programs."}, "notes": ["The force constants are from frozen waves at 6 distinct wavevectors, on a superlattice that is at least 12 Å across.", "The electrons are smeared by 0.15 eV, which weakens any anomaly that comes from the Fermi surface.", "The sums over the modes are given whether or not the crystal survives to each temperature, and leave out anharmonicity, thermal expansion, the electrons' part and the spins' part.", "The k-points can move a metal's low modes far: in our tests a denser mesh raised one by half in one metal, and made a large imaginary one real in another.", "The spectrum is that of this magnetic state, and weak moments that the real metal lacks could hide an instability.", "An instability that the Fermi surface causes between the calculated wavevectors could be missed, as could a weak one to a uniform strain.", "The Debye temperature is that of a Debye spectrum with the same mean frequency, and can lie far from the usual one, which rests on the sound waves.", "The dispersion's lines are in the reciprocal axes of the conventional cell, and run from Γ up to the wave that doubles the primitive cell. A point with * is interpolated, which is least sure for the lowest branches, and can make a real mode imaginary.", "Wavevectors q are in the reciprocal axes of the conventional cell.", "The remaining notes are on the crystal's structure and ground state.", "Without a U, r²SCAN can turn an insulating oxide or halide with moments into a metal.", "r²SCAN can give a metal moments that are too large, or that the real one lacks, and can choose the wrong order."], "caution": "Some of these results are doubtful; see the notes after them.", "structure": {"cell": {"a": 12.972, "b": 6.096, "c": 7.704, "beta": 107.12}, "sites": [["La", "2a", 0, 0, 0], ["La", "4i", 0.305, 0, 0.6628], ["La", "4i", 0.3068, 0, 0.1433], ["Pd", "4h", 0, 0.2457, 0.5], ["O", "4i", 0.0001, 0, 0.669], ["O", "4i", 0.499, 0, 0.6701], ["O", "8j", 0.1536, 0.2477, 0.0773], ["O", "8j", 0.1599, 0.261, 0.5794]], "relaxed_in": "r²SCAN", "starting_structure": "a guess, made by putting other elements into another crystal's structure, and relaxing or resizing it with learned potentials"}, "values": {"has_imaginary_modes": false, "highest_frequency_cm-1": 611, "optical_frequencies_at_gamma_cm-1": [89, 90, 97, 108, 121, 122, 125, 130, 138, 142, 153, 167, 175, 184, 194, 197, 221, 224, 248, 261, 266, 267, 268, 286, 287, 287, 288, 296, 299, 313, 327, 330, 339, 340, 365, 383, 394, 406, 412, 434, 439, 441, 457, 482, 489, 497, 497, 510, 536, 537, 542, 570, 572, 591], "frequencies_at_zone_boundary_cm-1": {"q = (0, 0, 1/2)": [56, 56, 60, 67, 90, 107, 112, 115, 116, 123, 131, 133, 144, 150, 172, 181, 184, 190, 200, 215, 221, 250, 262, 263, 268, 271, 273, 275, 289, 291, 312, 317, 322, 323, 337, 339, 342, 347, 383, 390, 404, 408, 422, 439, 457, 474, 477, 487, 497, 500, 501, 528, 537, 537, 551, 589, 598], "q = (1, 0, 0)": [62, 68, 72, 73, 94, 96, 112, 120, 124, 125, 130, 130, 140, 140, 153, 171, 192, 198, 206, 210, 219, 251, 255, 262, 270, 273, 290, 291, 292, 303, 306, 307, 315, 315, 326, 330, 345, 372, 387, 398, 400, 412, 422, 440, 455, 455, 479, 480, 490, 508, 513, 520, 537, 538, 564, 576, 608], "q = (1, 0, 1/2)": [69, 79, 79, 83, 92, 102, 102, 104, 118, 125, 131, 141, 143, 160, 164, 168, 175, 185, 197, 205, 214, 253, 257, 261, 274, 279, 280, 282, 294, 310, 314, 315, 321, 325, 332, 333, 337, 378, 379, 387, 395, 416, 440, 443, 455, 457, 462, 488, 502, 504, 508, 520, 528, 539, 545, 592, 611], "q = (1/2, 1/2, 1/2)": [73, 81, 89, 90, 94, 104, 106, 109, 120, 132, 137, 139, 149, 151, 160, 169, 172, 189, 204, 206, 214, 230, 255, 276, 278, 279, 284, 296, 305, 308, 315, 324, 332, 334, 341, 345, 349, 356, 362, 382, 398, 411, 420, 448, 465, 472, 479, 484, 493, 499, 520, 527, 530, 549, 560, 573, 578], "q = (1/2, 1/2, 0)": [78, 78, 80, 84, 85, 101, 107, 108, 113, 116, 126, 148, 150, 156, 166, 169, 180, 184, 208, 211, 216, 228, 253, 263, 277, 277, 292, 298, 306, 309, 319, 326, 333, 335, 336, 345, 348, 352, 372, 373, 407, 407, 426, 446, 461, 472, 481, 483, 493, 495, 501, 521, 528, 559, 569, 579, 582]}, "dispersion_cm-1": {"(ζ, 0, 0)": {"ζ = 0": [0, 0, 0, 89, 90, 97, 108, 121, 122, 125, 130, 138, 142, 153, 167, 175, 183, 194, 197, 221, 224, 248, 261, 266, 267, 268, 286, 287, 287, 288, 296, 299, 313, 327, 330, 339, 340, 365, 383, 394, 406, 412, 434, 439, 441, 457, 482, 489, 497, 497, 510, 536, 537, 542, 570, 572, 591], "ζ = 1/2*": [35, 38, 80, 83, 86, 99, 110, 111, 117, 126, 130, 132, 138, 152, 162, 178, 185, 195, 206, 214, 219, 251, 258, 262, 272, 273, 284, 289, 289, 292, 299, 310, 315, 324, 329, 334, 343, 365, 383, 393, 398, 419, 429, 439, 450, 456, 478, 488, 490, 501, 514, 529, 538, 539, 568, 574, 600], "ζ = 1": [62, 68, 72, 73, 94, 96, 112, 120, 124, 125, 130, 130, 140, 140, 153, 171, 192, 198, 206, 210, 219, 251, 255, 262, 270, 273, 290, 291, 292, 303, 306, 307, 315, 315, 326, 330, 345, 372, 387, 398, 400, 412, 422, 440, 455, 455, 479, 480, 490, 508, 513, 520, 537, 538, 564, 576, 608]}, "(0, ζ, 0)": {"ζ = 0": [0, 0, 0, 89, 90, 97, 108, 121, 122, 125, 130, 138, 142, 153, 167, 175, 183, 194, 197, 221, 224, 248, 261, 266, 267, 268, 286, 287, 287, 288, 296, 299, 313, 327, 330, 339, 340, 365, 383, 394, 406, 412, 434, 439, 441, 457, 482, 489, 497, 497, 510, 536, 537, 542, 570, 572, 591], "ζ = 1/2*": [75, 77, 81, 85, 88, 97, 104, 108, 110, 126, 127, 142, 148, 160, 164, 169, 181, 185, 207, 212, 216, 227, 258, 261, 280, 285, 290, 296, 300, 305, 316, 325, 333, 334, 339, 341, 349, 357, 371, 372, 407, 408, 426, 446, 461, 473, 481, 483, 493, 496, 501, 520, 530, 557, 570, 581, 581], "ζ = 1": [62, 68, 72, 73, 94, 96, 112, 120, 124, 125, 130, 130, 140, 140, 153, 171, 192, 198, 206, 210, 219, 251, 255, 262, 270, 273, 290, 291, 292, 303, 306, 307, 315, 315, 326, 330, 345, 372, 387, 398, 400, 412, 422, 440, 455, 455, 479, 480, 490, 508, 513, 520, 537, 538, 564, 576, 608]}, "(0, 0, ζ)": {"ζ = 0": [0, 0, 0, 89, 90, 97, 108, 121, 122, 125, 130, 138, 142, 153, 167, 175, 183, 194, 197, 221, 224, 248, 261, 266, 267, 268, 286, 287, 287, 288, 296, 299, 313, 327, 330, 339, 340, 365, 383, 394, 406, 412, 434, 439, 441, 457, 482, 489, 497, 497, 510, 536, 537, 542, 570, 572, 591], "ζ = 1/4*": [30, 32, 58, 81, 86, 93, 115, 116, 121, 123, 134, 141, 144, 145, 169, 178, 184, 194, 197, 218, 222, 249, 260, 267, 269, 269, 277, 280, 288, 291, 305, 310, 315, 324, 334, 338, 339, 362, 383, 392, 400, 412, 426, 439, 456, 457, 482, 488, 496, 497, 507, 537, 537, 538, 555, 588, 592], "ζ = 1/2": [56, 56, 60, 67, 90, 107, 112, 115, 116, 123, 131, 133, 144, 150, 172, 181, 184, 190, 200, 215, 221, 250, 262, 263, 268, 271, 273, 275, 289, 291, 312, 317, 322, 323, 337, 339, 342, 347, 383, 390, 404, 408, 422, 439, 457, 474, 477, 487, 497, 500, 501, 528, 537, 537, 551, 589, 598]}}, "density_of_states": {"bin_width_cm-1": 40, "percent_of_modes": [0, 4, 12, 10, 8, 4, 8, 11, 10, 5, 5, 6, 7, 6, 4, 0]}, "mean_frequency_cm-1": 301, "mean_frequency_by_element_cm-1": {"La": 134, "Pd": 258, "O": 378}, "debye_temperature_of_the_mean_frequency_K": 578, "widest_gap_cm-1": 0, "zero_point_energy_meV_per_atom": 56.0, "vibrational_free_energy_meV_per_atom": {"50 K": 56, "100 K": 54, "200 K": 43, "298 K": 24, "600 K": -72, "1000 K": -256}, "vibrational_entropy_J_per_K_mol_atoms": {"50 K": 1.6, "100 K": 5.7, "200 K": 14.7, "298 K": 22.2, "600 K": 37.8, "1000 K": 50.2}, "isochoric_heat_capacity_J_per_K_mol_atoms": {"50 K": 3.5, "100 K": 9.1, "200 K": 16.9, "298 K": 20.5, "600 K": 23.7, "1000 K": 24.5}, "isochoric_specific_heat_at_298_K_J_per_g_K": 0.354, "mean_on_site_force_constant_N_per_m": {"La": 173, "Pd": 559, "O": 148}, "rms_displacement_along_one_axis_at_298_K_Å": {"La": 0.07, "Pd": 0.06, "O": 0.083}, "rms_displacement_along_one_axis_at_0_K_Å": {"La": 0.033, "Pd": 0.03, "O": 0.057}, "rms_displacement_by_axis_at_298_K_Å": {"La": {"a": 0.068, "b": 0.07, "c": 0.074}, "Pd": {"a": 0.059, "b": 0.057, "c": 0.064}, "O": {"a": 0.084, "b": 0.081, "c": 0.086}}}, "ground_state": {"method": "r²SCAN", "program": "dft", "energy_above_hull_meV_per_atom": 0, "magnetic_order": "ferromagnetic"}, "notes_on_the_results": {"notes": ["The zone's boundary is listed only where a wave doubles the cell. The softest mode there has 45% of its kinetic energy on Pd, 33% on La and 22% on O, and moves the atoms mostly along b.", "The spectrum has no gap wider than 6 cm⁻¹.", "It's calculated as a metal, without LO–TO splitting, so if the real crystal has a gap, the top of each band of modes may be too low.", "The forces are those of its calculated ferromagnetic order at 0 K."]}, "run_times": {"this_property": ["r²SCAN single point, 150 runs (spin-polarised): from 44 s (19 atoms, 192 k-points) to 3.1 min (38 atoms, 96 k-points) on 16 vCPUs (AMD EPYC), summing to 4.8 h.", "phonopy, phonon spectrum and thermal properties from given force constants (19 atoms): 3 s on 4 vCPUs (Intel Xeon).", "phonopy, phonon density of states from given force constants (19 atoms): 2 s on 4 vCPUs (Intel Xeon).", "phonopy, phonon dispersion from given force constants (19 atoms): 2 s on 4 vCPUs (Intel Xeon).", "Together these used 77 vCPU-hours."]}}